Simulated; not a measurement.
{"series": "Adsorption of single atoms on Si(111), with one Cl on each top Si atom", "what_changes": "the element", "about": "These values are gathered from the members' own records, and the series may have further members that aren't given here. A pair of members is compared in the methods that have both. The methods disagree on it if two put it in opposite orders, each by more than any stated margin, and it's otherwise too close to tell if one is within that margin. Signs are counted likewise. A percentage is null where the mean size is within the margin. Agreement between methods doesn't show that they're right.", "quantities": [{"quantity": "adsorption energy, in eV", "methods_and_checks": ["Plane-wave PAW DFT, with one adsorbate in a periodic slab's cell. A learned potential proposed the poses, r²SCAN+rVV10 relaxed the best, and the other functionals took its lowest structure, which they relaxed again on metals and left as it was elsewhere, so another form may be lower in them. Each value is for the lowest structure found in which the adsorbate stays whole, counted from the clean slab and the free adsorbate, and is negative for binding. A member that reacted in every start, or in effect in its lowest structure, is missing. Reactions weren't searched for and no barrier was calculated, so a member with no remark on a lower product may be only metastable too. Members can also differ in their cell, as each one's coverage shows, and unlike surfaces in their slab's thickness and in how fully they're ended."], "members": [{"member": "H", "note": "0.9 per nm²; H bonded to the surface's Si at 1.50 Å, with 1 Si–Si bond of the slab opened, reaching below the outermost atoms; the search also met a lower product of a reaction, at -0.64 eV in r²SCAN+rVV10; its class is unchecked against measurements", "r²SCAN+rVV10": -0.55, "rev-vdW-DF2": -0.65, "RPBE-D3": -0.51, "HSE06-D3": -0.45, "ωB97M-V": -0.44}, {"member": "N", "note": "0.9 per nm²; N bonded to the surface's Si at 1.71 Å, with 1 Si–Si bond of the slab opened, reaching below the outermost atoms; its class is unchecked against measurements", "r²SCAN+rVV10": -3.96, "rev-vdW-DF2": -4.27, "RPBE-D3": -3.83, "HSE06-D3": -3.87, "ωB97M-V": -3.9}, {"member": "F", "note": "0.9 per nm²; F bonded to the surface's Si at 1.62 Å, with 1 Si–Si bond of the slab opened, reaching below the outermost atoms; its class is unchecked against measurements", "r²SCAN+rVV10": -2.92, "rev-vdW-DF2": -3.07, "RPBE-D3": -2.59, "HSE06-D3": -2.62, "ωB97M-V": -2.73}, {"member": "Cl", "note": "0.9 per nm²; Cl bonded to the surface's Si at 2.07 Å, with 1 Si–Si bond of the slab opened; its class is unchecked against measurements", "r²SCAN+rVV10": -0.43, "rev-vdW-DF2": -0.48, "RPBE-D3": -0.07, "HSE06-D3": -0.36, "ωB97M-V": -0.26}], "agreement": {"margin": 0.05, "all methods": {"on_each_member's_sign": {"agree": 4, "disagree": 0}, "on_each_pair's_order": {"agree": 6, "disagree": 0}}, "rev-vdW-DF2 against r²SCAN+rVV10": {"on_each_member's_sign": {"agree": 4, "disagree": 0}, "on_each_pair's_order": {"agree": 6, "disagree": 0}, "mean_difference": -0.152, "mean_absolute_difference_as_percent_of_the_mean_size": 7.8, "mean_absolute_difference_in_changes_between_members_as_percent_of_their_mean_size": 6.4}, "RPBE-D3 against r²SCAN+rVV10": {"on_each_member's_sign": {"agree": 4, "disagree": 0}, "on_each_pair's_order": {"agree": 6, "disagree": 0}, "mean_difference": 0.215, "mean_absolute_difference_as_percent_of_the_mean_size": 10.9, "mean_absolute_difference_in_changes_between_members_as_percent_of_their_mean_size": 9.0}, "HSE06-D3 against r²SCAN+rVV10": {"on_each_member's_sign": {"agree": 4, "disagree": 0}, "on_each_pair's_order": {"agree": 6, "disagree": 0}, "mean_difference": 0.14, "mean_absolute_difference_as_percent_of_the_mean_size": 7.1, "mean_absolute_difference_in_changes_between_members_as_percent_of_their_mean_size": 5.4}, "ωB97M-V against r²SCAN+rVV10": {"on_each_member's_sign": {"agree": 4, "disagree": 0}, "on_each_pair's_order": {"agree": 6, "disagree": 0}, "mean_difference": 0.133, "mean_absolute_difference_as_percent_of_the_mean_size": 6.7, "mean_absolute_difference_in_changes_between_members_as_percent_of_their_mean_size": 3.5}}}]}